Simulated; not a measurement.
{"series": "Local modes of Al_Hf–C_O in Hf₀.₅Zr₀.₅O₂ in hafnia's polar orthorhombic form, with Hf and Zr in alternate (001) planes, by charge", "what_changes": "the charge", "about": "These values are gathered from the members' own records, and the series may have further members that aren't given here. A pair of members is compared in the methods that have both. The methods disagree on it if two put it in opposite orders, each by more than any stated margin, and it's otherwise too close to tell if one is within that margin. Signs are counted likewise. A percentage is null where the mean size is within the margin. Agreement between methods doesn't show that they're right.", "quantities": [{"quantity": "the harmonic wavenumber of the highest local vibrational mode of the defect's light atoms and their neighbours, in cm⁻¹", "methods_and_checks": ["Plane-wave PAW DFT in VASP, by finite displacements, in cells of 64 to 224 sites. Each method relaxes the defect itself, on one fixed lattice. A mode counts as local only outside the host's phonon bands, so a defect with none may still vibrate faster than one whose mode lies in a gap between them. Another method's value is for the mode that is highest in r²SCAN, though it may not be that method's own highest. It's r²SCAN's value times their ratio, which may be from a smaller cell or fewer k-points. A small v is a vacancy. For modes of heavier atoms, r²SCAN passed a check against 45 measured lines in semiconductors, with none in an oxide. It found no mode for one. Its harmonic values of the rest were 2.0% off on average and 9% at worst, and its changes between defects in one host were 8% off, with the right sign in 269 of the 270 that were over 3%. HSE06 was about 2% off, and PBEsol and RPBE 3 to 4% too low."], "members": [{"member": "0", "note": "In r²SCAN it lies 10% above the host's phonon bands. The light atom with the largest share is C (59%), which is nearest to O at 1.49 Å and Al at 1.93 Å.", "r²SCAN": 860.0, "HSE06": 878.0, "PBEsol": 848.0}, {"member": "+3", "note": "In r²SCAN it lies 76% above the host's phonon bands. The light atom with the largest share is C (61%), which is nearest to O at 1.29 Å and O at 1.30 Å.", "r²SCAN": 1376.0, "HSE06": 1428.0, "PBEsol": 1348.0, "RPBE": 1346.0}], "agreement": {"margin": 10.0, "all methods": {"on_each_member's_sign": {"agree": 2, "disagree": 0}, "on_each_pair's_order": {"agree": 1, "disagree": 0}}, "HSE06 against r²SCAN": {"on_each_member's_sign": {"agree": 2, "disagree": 0}, "on_each_pair's_order": {"agree": 1, "disagree": 0}, "mean_difference": 35.0, "mean_absolute_difference_as_percent_of_the_mean_size": 3.1, "mean_absolute_difference_in_changes_between_members_as_percent_of_their_mean_size": 6.6}, "PBEsol against r²SCAN": {"on_each_member's_sign": {"agree": 2, "disagree": 0}, "on_each_pair's_order": {"agree": 1, "disagree": 0}, "mean_difference": -20.0, "mean_absolute_difference_as_percent_of_the_mean_size": 1.8, "mean_absolute_difference_in_changes_between_members_as_percent_of_their_mean_size": 3.1}}}]}